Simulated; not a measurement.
{"film": "amorphous In–Ga–Zn oxide (In:Ga:Zn = 1:1:2)", "defect": "one added F", "series": "Added F atoms in amorphous In–Ga–Zn oxide (In:Ga:Zn = 1:1:2), from site to site", "method": "Plane-wave PAW DFT in our DFT code, at the one k-point (¼, ¼, ¼) and at the film's own fixed lattice. r²SCAN found the structures, with the middle of a smooth cutoff at 330 eV in the searches and then at 540 eV. HSE06, DD-PBE0 and HISS are single points at those structures, at 510 eV. DD-PBE0 has 1/ε∞ = 0.28 of exact exchange, by the film's calculated ε∞, and HISS is a double range-separated hybrid. An even number of electrons was relaxed without spin, and then tested for a lower magnetic state in r²SCAN, but not in the hybrids. \"HSE06, relaxed\" is no single point, but has each structure converged again in HSE06. At each charge DFT relaxed starting structures about the site. Where a first round of those gave a form of the wanted sort, with an even number of electrons, a learned potential proposed more. The lowest form of that sort was taken, which needn't be the lowest in the cell. Where hops were searched, it then settled, step by step, into any lower minimum that it reaches with its charge kept, either over less than 0.2 eV or, if that minimum is no hop away, by a way no higher than its lowest hop. The film wasn't annealed about it. Only the ion F⁻ was searched, between the film's atoms or in the place of an O that it pushes out. The first starts lay within about 3.5 Å of the chosen O, and were followed wherever they relaxed to. A hop moves the defect by over 1.5 Å, or changes which anions are bonded to each other. It keeps its charge all the way, and in r²SCAN has a barrier back of at least 0.15 eV. Ways on which the charge leaves for a band weren't aimed at, and don't count. A move of under 2.5 Å counts only if the ion both loses a metal and gains one. Changing places with an O was hardly searched. A hop may only cross the void that it's in, and leaving that can take several times as much, so the lowest doesn't show how mobile it is. A hop's barrier is r²SCAN's highest saddle over the start, with no zero-point energy or correction for images. Where it has several, those within 0.1 eV of that one were tested too, and some lower ones, as where its prefactor is large. Its rate adds the waiting time over any of them that lengthens the wait by a quarter or more in some method. An untested one may still be the slowest. A rate is along that one way, and counts no time in any minimum but the start. A hop's end may fall further. A single hop may be undone, so these aren't the activation energies of diffusion. Climbing-image nudged elastic bands (NEBs) ran towards the likeliest neighbouring minima. A saddle was sought at each hump, and any that converged was relaxed down both sides, until saddles, or NEBs with no hump, joined the two ends, or a few rounds had run. The lowest hops found are given, with each sort of end in turn. Rates are from harmonic transition-state theory with quantum modes and no thermal expansion, times Skodje and Truhlar's tunnelling factor for a parabolic barrier. A prefactor is one saddle's rate divided by exp(−barrier/kT), so it includes the zero-point energy, which the barrier leaves out. Every method's rate has r²SCAN's prefactor, in which any other mode within 15 cm⁻¹ of zero counts as 15. The modes are the whole cell's, at the lower cutoff. Structures and charges are r²SCAN's. A way that was still unjoined after a few rounds of NEBs was dropped, unless those put it under every joined hop, in which case more were run. In, Ga and Zn count as bonded to O, F or N within 2.65, 2.35 and 2.5 Å, and to Cl within 0.35 more. Two anions are bonded within 2.1 Å, or 2.3 with Cl. A metal's count of O leaves out an added O₂. Its bond to O is broken or made if it passes that length by 0.15 Å on both sides.", "film's_making": "The film is modelled by 8 cubic, periodic and stoichiometric cells of 162 atoms, with no surface and no hydrogen of their own. A learned potential cooled each from a melt, at 30 K/ps from 1,900 to 700 K, at no pressure. Most compositions were cooled more slowly, but those like this one then tend to crystallise. r²SCAN relaxed the cells to zero pressure, though a cube keeps a shear stress of about 1 GPa, and aged them: it put a vacancy (neutral, and +2) or a proton at each O, or a hydride beside each metal atom, relaxed, undid that and relaxed again, and kept any form that was over 0.04 eV lower with no O–O or metal–metal bond. A wider search can still find lower ones. A sputtered or ALD film isn't made so, and its structure may differ.", "known_errors": "At 14 sites of seven such defects in two compositions, r²SCAN's search was repeated with about twice the starts and paths. Two, of F and Cl in an O's place, found lower starts and hadn't ended. Of the others' 14 lowest barriers, eight stayed within 0.05 eV, and six fell, by 3 to 23%, so a lower hop is often missed. Converged again in cells four times as large, in r²SCAN at the lower cutoff, 13 barriers moved by 0.06 eV (root mean square; 4% of their mean), and one of them by about 20%. Another, which moves 26 atoms, didn't converge there. At the same structures, 94 r²SCAN barriers, none of them O₂'s, differed in VASP by 0.05 eV (root mean square; 4% of their mean), and the oxide ion's by 9%. Against the RPA at the same structures, 131 barriers of F, Cl, N₂ and the oxide ion differed by 8% in r²SCAN, 4% in HSE06, 5% in DD-PBE0 and 14% in HISS (root mean squares, over their mean of 1.3 eV). These defects' prefactors weren't tested, and nor was the harmonic approximation.", "lab_check": "We know of no measured barrier or rate that is surely this defect's, so these values are unchecked.", "cell": {"atoms": "In18 Ga18 Zn36 O90", "side_Å": 12.8, "film's_density_g/cm³": 5.67}, "site": "cell 6, site 156, an O that was chosen at random, apart from its cell's others", "charges": [{"charge": "−1", "start": {"it_is": "a fluoride ion", "its_anions": [{"atom": "F", "its_metals_(and_how_many_O_each_has)": "Zn at 2.01 Å (3 O), In at 2.15 Å (4 O)", "Bader_charge_e": -0.8}]}, "search": "21 relaxations at neighbouring places, 24 NEBs and 18 saddles, some of which may be the same", "hops": [{"hop": "F moves to another place", "its_move_Å": 2.68, "its_metals": {"kept": "none", "lost": "InZn", "gained": "Zn3"}, "saddles_on_the_way": 3, "film's_change": {"furthest_move": "F by 2.68 Å", "move_over_0.5_Å": "1 F, 3 O and 1 Zn", "bonds_broken": "3 Zn–O", "bonds_made": "5 Zn–O"}, "saddle": {"its_unstable_mode_moves_most": "O", "its_anions": [{"atom": "F", "its_metals_(and_how_many_O_each_has)": "Zn at 1.87 Å (3 O)", "Bader_charge_e": -0.79}], "moving_O's_metals": "Zn at 1.84 Å (4 O), Zn at 1.89 Å (4 O), Zn at 1.93 Å (4 O)", "atoms_within_3.5_Å_of_the_moving_O_xyz": "O 0.00 0.00 0.00; Zn 0.87 0.02 1.63; Zn 0.98 0.66 -1.48; Zn -1.49 -0.45 -1.14; O -0.70 0.80 -2.51; O -2.77 0.65 -0.16; Zn -1.94 1.79 1.16; F 0.36 -2.95 -0.24; O -0.54 0.34 2.96; O 1.96 2.23 -0.98; Zn 1.34 -2.30 -1.69; O 1.59 2.01 2.05; O 1.73 -0.58 -2.75; O 2.68 -0.55 1.97; Zn 1.11 3.23 0.62", "imaginary_wavenumber_cm⁻¹": 94}, "end": {"it_is": "a fluoride ion", "its_anions": [{"atom": "F", "its_metals_(and_how_many_O_each_has)": "Zn at 2.00 Å (3 O), Zn at 2.09 Å (3 O), Zn at 2.41 Å (4 O)", "Bader_charge_e": -0.8}]}, "end_over_the_start_eV": {"r²SCAN": 0.69, "HSE06": 0.72, "DD-PBE0": 0.7, "HISS": 0.74, "HSE06, relaxed": 0.69}, "barrier_eV": {"r²SCAN": 1.15, "HSE06": 1.16, "DD-PBE0": 1.17, "HISS": 1.23, "HSE06, relaxed": 1.16}, "barrier's_range_across_methods": {"eV": 0.08, "percent_of_their_mean": 6}, "zero-point_change_eV": 0.0, "rates": {"100 °C": {"prefactor_THz": 6.6, "log10_of_the_rate_per_second": {"r²SCAN": -2.7, "HSE06": -2.8, "DD-PBE0": -2.9, "HISS": -3.7, "HSE06, relaxed": -2.8}, "range_in_decades": 1.0}, "250 °C": {"prefactor_THz": 6.8, "log10_of_the_rate_per_second": {"r²SCAN": 1.8, "HSE06": 1.7, "DD-PBE0": 1.6, "HISS": 1.0, "HSE06, relaxed": 1.7}, "range_in_decades": 0.7}, "400 °C": {"prefactor_THz": 7.0, "log10_of_the_rate_per_second": {"r²SCAN": 4.2, "HSE06": 4.2, "DD-PBE0": 4.1, "HISS": 3.7, "HSE06, relaxed": 4.2}, "range_in_decades": 0.6}}}, {"hop": "F moves to another place", "its_move_Å": 3.63, "its_metals": {"kept": "none", "lost": "InZn", "gained": "GaZn2"}, "saddles_on_the_way": 1, "film's_change": {"furthest_move": "F by 3.63 Å", "move_over_0.5_Å": "1 F, 1 Zn and 1 O", "bonds_made": "1 Zn–O"}, "saddle": {"its_unstable_mode_moves_most": "F", "its_anions": [{"atom": "F", "its_metals_(and_how_many_O_each_has)": "Zn at 2.01 Å (4 O), Zn at 2.04 Å (4 O), Zn at 2.35 Å (4 O)", "Bader_charge_e": -0.81}], "atoms_within_3.5_Å_of_the_moving_F_xyz": "F 0.00 0.00 0.00; Zn -1.33 -1.52 0.00; Zn 1.13 1.70 -0.06; Zn 1.77 -1.49 -0.42; O 2.36 0.36 -0.89; O -2.38 0.04 0.95; O 0.12 -2.38 -1.05; O -0.09 2.24 1.44; Ga -1.56 1.25 2.07; O 2.50 -1.22 1.44; O -0.58 -1.73 2.67; Ga 1.22 -1.33 2.79", "imaginary_wavenumber_cm⁻¹": 106}, "end": {"it_is": "a fluoride ion", "its_anions": [{"atom": "F", "its_metals_(and_how_many_O_each_has)": "Ga at 1.94 Å (4 O), Zn at 2.15 Å (4 O), Zn at 2.32 Å (4 O)", "Bader_charge_e": -0.81}]}, "end_over_the_start_eV": {"r²SCAN": 0.81, "HSE06": 0.86, "DD-PBE0": 0.85, "HISS": 0.87, "HSE06, relaxed": 0.86}, "barrier_eV": {"r²SCAN": 1.27, "HSE06": 1.35, "DD-PBE0": 1.36, "HISS": 1.48, "HSE06, relaxed": 1.35}, "barrier's_range_across_methods": {"eV": 0.22, "percent_of_their_mean": 16}, "zero-point_change_eV": -0.03, "rates": {"100 °C": {"prefactor_THz": 9.3, "log10_of_the_rate_per_second": {"r²SCAN": -4.1, "HSE06": -5.2, "DD-PBE0": -5.4, "HISS": -7.1, "HSE06, relaxed": -5.3}, "range_in_decades": 2.9}, "250 °C": {"prefactor_THz": 8.3, "log10_of_the_rate_per_second": {"r²SCAN": 0.7, "HSE06": -0.1, "DD-PBE0": -0.2, "HISS": -1.4, "HSE06, relaxed": -0.1}, "range_in_decades": 2.1}, "400 °C": {"prefactor_THz": 7.9, "log10_of_the_rate_per_second": {"r²SCAN": 3.4, "HSE06": 2.8, "DD-PBE0": 2.7, "HISS": 1.8, "HSE06, relaxed": 2.8}, "range_in_decades": 1.6}}}], "barriers_of_the_other_hops_that_were_found,_in_r²SCAN_at_the_lower_cutoff_eV": [1.59, 1.83, 1.97]}], "note_on_the_runs": "A run of rough relaxations has up to four, with the time of all and the steps of the longest.", "run_times": ["rough r²SCAN relaxations of a search, in our DFT code, 6 runs (163 atoms): 313 to 1,067 s each on 4 vCPUs (AMD EPYC, Intel Xeon).", "rough r²SCAN bands, with their saddles and descents, in our DFT code, 24 runs (163 atoms): 334 to 6,241 s each on 4 vCPUs (AMD EPYC, Intel Xeon).", "r²SCAN saddle search and single point, in our DFT code, 2 runs (163 atoms): 283 to 287 s each on 8 vCPUs (AMD EPYC).", "single points in HSE06, DD-PBE0, HISS, with the search for lower states, in our DFT code, 2 runs (163 atoms): 40 to 41 s each on one H100.", "HSE06 saddle search and single point, in our DFT code (163 atoms): 32 s on one H100.", "r²SCAN relaxation and single point, in our DFT code, 2 runs (163 atoms): 235 to 258 s each on 8 vCPUs (AMD EPYC).", "HSE06 relaxation and single point, in our DFT code (163 atoms): 483 s on 16 vCPUs (AMD EPYC).", "the whole cell's rough r²SCAN force constants, by finite differences, in our DFT code, 2 runs (163 atoms): 11,790 to 14,416 s each on 4 vCPUs (AMD EPYC).", "the whole cell's rough r²SCAN force constants, by finite differences, in our DFT code (163 atoms): 217 s on one H100.", "single points in HSE06, DD-PBE0, HISS, with the search for lower states, in our DFT code, 2 runs (163 atoms): 631 to 654 s each on 16 vCPUs (AMD EPYC, Intel Xeon).", "HSE06 saddle search and single point, in our DFT code (163 atoms): 1,542 s on 16 vCPUs (Intel Xeon).", "HSE06 relaxation and single point, in our DFT code (163 atoms): 22 s on one H100."]}